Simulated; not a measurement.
{"property": "wetting of a surface by a metal: the energies of its first pseudomorphic layers", "metal": "Re", "substrate": "Cu(111)", "series": ["Whole layers on Cu(111), by the metal", "Whole layers of Re, by the substrate"], "slab": "The slab was cut from the bulk crystal, and its lowest 2 atoms are held. Its cell has 8 atoms.", "method": "Plane-wave PAW DFT, with a dipole correction, a 19×19 k-mesh and 0.15 eV of Gaussian smearing, from which the energies are extrapolated to none. r²SCAN+rVV10 (cutoff 450 eV) chose the structures. PBEsol (420 eV), rev-vdW-DF2 (420 eV) and RPBE (420 eV) relaxed those again wherever they give a value, with no wider search. Each of these has its own lattice constant. In the DFT code each final energy had a search for lower electronic states with collinear spins, which doesn't try every magnetic order. There is no spin–orbit, zero-point or thermal term, and no vibrations were calculated. The free atom is in each method's lowest state, which needn't be the real atom's.", "search": "Each layer has one atom in the face's smallest cell. It was relaxed from each deep hollow of the best stack so far. Each method then relaxed the best again from a shifted start with no symmetry, while the other places may be saddles. The buried layer began as the first, with its atom and the substrate's top one swapped. The face's smallest cell allows nothing with a longer period, such as a slightly denser or looser layer, a dislocation, a ripple, or an alloy or antiferromagnetic order within a layer, any of which could lie lower. The clean face is unreconstructed too, which favours wetting where the real one reconstructs.", "definitions": "A layer's energy is the best stack's with it less the best without it, for each atom, over the unstrained bulk metal. If the first is negative, a whole layer is lower than large islands on this bare surface, so the metal wets it in equilibrium. If it's positive, this pseudomorphic layer alone doesn't wet.", "known_errors": "This method missed our own mark against measurements. In r²SCAN+rVV10 the first layer's sign gave the observed growth in 29 of 35 pairs, and wrongly said 'wets' in 1 and 'does not wet' in 5, while guessing that metals alone are wetted gets 29. Most of the latter misses are cobalt's. Real growth needn't be in equilibrium, and no nitride or carbide was among those pairs. On twelve of their own faces, metals' layers, which should be zero, were within 0.04 eV of it (about 1% of their cohesive energies). The smallest cell can hold a layer that isn't stable. Growing a stack layer by layer can miss a lower one. ", "layers'_energies_over_the_bulk_metal_eV": {"layer 1": {"r²SCAN+rVV10": 1.18, "PBEsol": 1.14, "rev-vdW-DF2": 1.12, "RPBE": 1.03}, "layer 2": {"r²SCAN+rVV10": 0.75, "PBEsol": 0.7, "rev-vdW-DF2": 0.55, "RPBE": 0.32}, "layer 3": {"r²SCAN+rVV10": 0.72, "PBEsol": 0.68, "rev-vdW-DF2": 0.57, "RPBE": 0.42}}, "agreement_on_the_sign": {"layer 1": "all 4 methods agree", "layer 2": "all 4 methods agree", "layer 3": "all 4 methods agree"}, "first_layer's_change_of_the_surface_energy_J_per_m2": {"r²SCAN+rVV10": 3.45, "PBEsol": 3.33, "rev-vdW-DF2": 3.18, "RPBE": 2.82}, "first_layer's_binding_against_free_atoms_eV": {"r²SCAN+rVV10": 6.78, "PBEsol": 7.64, "rev-vdW-DF2": 6.96, "RPBE": 6.02}, "first_layer_buried_under_the_substrate's_top_layer_over_lying_on_it_eV": {"r²SCAN+rVV10": 0.02, "PBEsol": -0.01, "rev-vdW-DF2": -0.04, "RPBE": -0.07}, "free_atom's_unpaired_electrons": {"r²SCAN+rVV10": 5.0, "PBEsol": 5.0, "rev-vdW-DF2": 5.0, "RPBE": 5.0}, "bulk_metal_cohesive_energy_eV": {"r²SCAN+rVV10": 7.96, "PBEsol": 8.79, "rev-vdW-DF2": 8.08, "RPBE": 7.04}, "in_r²SCAN+rVV10": {"surface_cell_ang": [[2.518, 0.0], [1.259, 2.18]], "bulk_metal": "hcp, with a = 2.752 Å and c = 4.453 Å", "principal_strains_of_the_layers_percent": {"against its own hcp (0001)": [-8.5, -8.5]}, "clean_slab": {"work_function_eV": 4.95}, "with 1 layer": {"neighbours_beneath_from_the_first_layer_up": ["3 Cu at 2.66 Å, and straight above Cu at a depth of 4.29 Å"], "top_layer's_other_places_over_this_one_eV": {"3 Cu at 2.65 Å, and straight above Cu at a depth of 6.35 Å": 0.01}, "bader_charges_from_the_first_layer_up_e": [-0.02], "Hirshfeld_moments_from_the_first_layer_up_muB": [0.0], "top_layer's_d_band_centre_within_-10_to_8_eV_of_the_Fermi_level_eV": -1.17, "work_function_eV": 5.78, "atoms_ang": ["Cu 1.259 0.727 2.000", "Cu 2.518 1.454 4.056", "Cu 0.002 -0.001 6.107", "Cu 1.263 0.724 8.167", "Cu 2.524 1.450 10.224", "Cu 0.008 -0.005 12.284", "Cu 1.269 0.721 14.343", "Cu 2.530 1.447 16.416", "Re 5.048 2.900 18.638"]}, "with 2 layers": {"neighbours_beneath_from_the_first_layer_up": ["3 Cu at 2.71 Å, and straight above Cu at a depth of 4.36 Å", "3 Re at 2.69 Å, and straight above Cu at a depth of 8.68 Å"], "top_layer's_other_places_over_this_one_eV": {"3 Re at 2.70 Å, and straight above Cu at a depth of 4.56 Å": 0.02}, "bader_charges_from_the_first_layer_up_e": [0.05, -0.03], "Hirshfeld_moments_from_the_first_layer_up_muB": [0.0, 0.0], "top_layer's_d_band_centre_within_-10_to_8_eV_of_the_Fermi_level_eV": -1.19, "work_function_eV": 5.25, "atoms_ang": ["Cu 1.259 0.727 2.000", "Cu 2.518 1.454 4.056", "Cu 0.001 0.000 6.108", "Cu 1.261 0.726 8.166", "Cu 2.520 1.452 10.221", "Cu 0.003 -0.001 12.282", "Cu 1.261 0.725 14.341", "Cu 2.520 1.452 16.411", "Re 5.038 2.906 18.696", "Re 7.556 4.359 20.958"]}, "with 3 layers": {"neighbours_beneath_from_the_first_layer_up": ["3 Cu at 2.69 Å, and straight above Cu at a depth of 4.33 Å", "3 Re at 2.77 Å, and straight above Cu at a depth of 8.74 Å", "3 Re at 2.71 Å, and straight above Re at a depth of 4.64 Å"], "top_layer's_other_places_over_this_one_eV": {"3 Re at 2.71 Å, and straight above Cu at a depth of 6.93 Å": 0.02}, "bader_charges_from_the_first_layer_up_e": [0.0, 0.08, -0.06], "Hirshfeld_moments_from_the_first_layer_up_muB": [0.0, 0.0, 0.0], "top_layer's_d_band_centre_within_-10_to_8_eV_of_the_Fermi_level_eV": -1.13, "work_function_eV": 5.27, "atoms_ang": ["Cu 1.259 0.727 2.000", "Cu 2.518 1.454 4.056", "Cu 0.000 0.001 6.106", "Cu 1.259 0.729 8.164", "Cu 2.517 1.456 10.221", "Cu -0.001 0.004 12.280", "Cu 1.258 0.732 14.339", "Cu 2.516 1.460 16.399", "Re 5.034 2.913 18.665", "Re 7.552 4.365 21.024", "Re 8.811 5.092 23.308"]}, "with the buried layer": {"top_atoms_ang": ["Cu 0.001 0.004 12.281", "Cu 1.260 0.732 14.333", "Re 2.518 1.459 16.581", "Cu 3.777 2.185 18.823"]}}, "run_times": ["r²SCAN+rVV10 relaxation of a bulk metal in the DFT code, 2 runs (1 to 2 atoms): 8 to 15 s each on 8 vCPUs (AMD EPYC).", "r²SCAN+rVV10 relaxation of a clean slab (8 atoms): 64 s on 16 vCPUs (AMD EPYC).", "r²SCAN+rVV10 relaxation of whole layers, with the search for lower states, in the DFT code, 8 runs (9 to 11 atoms): 247 to 439 s each on 8 vCPUs (AMD EPYC).", "r²SCAN+rVV10 relaxation of whole layers from a shifted start, with no symmetry, in the DFT code, 4 runs (9 to 11 atoms): 79 to 138 s each on 8 vCPUs (AMD EPYC).", "PBEsol relaxation of a bulk metal in the DFT code, 2 runs (1 to 2 atoms): 7 to 9 s each on 8 vCPUs (AMD EPYC).", "PBEsol relaxation of a clean slab (8 atoms): 4 s on 16 vCPUs (AMD EPYC).", "PBEsol relaxation of whole layers, with the search for lower states, in the DFT code, 4 runs (9 to 11 atoms): 115 to 229 s each on 8 vCPUs (AMD EPYC).", "PBEsol relaxation of whole layers from a shifted start, with no symmetry, in the DFT code, 4 runs (9 to 11 atoms): 53 to 78 s each on 8 vCPUs (AMD EPYC).", "rev-vdW-DF2 relaxation of a bulk metal in the DFT code, 2 runs (1 to 2 atoms): 8 to 11 s each on 8 vCPUs (AMD EPYC).", "rev-vdW-DF2 relaxation of a clean slab (8 atoms): 5 s on 16 vCPUs (AMD EPYC).", "rev-vdW-DF2 relaxation of whole layers, with the search for lower states, in the DFT code, 4 runs (9 to 11 atoms): 145 to 328 s each on 8 vCPUs (AMD EPYC).", "rev-vdW-DF2 relaxation of whole layers from a shifted start, with no symmetry, in the DFT code, 4 runs (9 to 11 atoms): 41 to 90 s each on 8 vCPUs (AMD EPYC).", "RPBE relaxation of a bulk metal in the DFT code, 2 runs (1 to 2 atoms): 6 to 8 s each on 8 vCPUs (AMD EPYC).", "RPBE relaxation of a clean slab (8 atoms): 4 s on 16 vCPUs (AMD EPYC).", "RPBE relaxation of whole layers, with the search for lower states, in the DFT code, 4 runs (9 to 11 atoms): 127 to 215 s each on 8 vCPUs (AMD EPYC).", "RPBE relaxation of whole layers from a shifted start, with no symmetry, in the DFT code, 4 runs (9 to 11 atoms): 50 to 80 s each on 8 vCPUs (AMD EPYC).", "r²SCAN+rVV10 single point of a clean slab, with the search for lower states, in the DFT code (8 atoms): 57 s on 16 vCPUs (AMD EPYC).", "r²SCAN+rVV10 states of a free atom in the DFT code (1 atoms): 34 s on 8 vCPUs (AMD EPYC).", "PBEsol single point of a clean slab, with the search for lower states, in the DFT code (8 atoms): 31 s on 16 vCPUs (AMD EPYC).", "PBEsol states of a free atom in the DFT code (1 atoms): 11 s on 8 vCPUs (AMD EPYC).", "rev-vdW-DF2 single point of a clean slab, with the search for lower states, in the DFT code (8 atoms): 34 s on 16 vCPUs (AMD EPYC).", "rev-vdW-DF2 states of a free atom in the DFT code (1 atoms): 17 s on 8 vCPUs (AMD EPYC).", "RPBE single point of a clean slab, with the search for lower states, in the DFT code (8 atoms): 32 s on 16 vCPUs (AMD EPYC).", "RPBE states of a free atom in the DFT code (1 atoms): 10 s on 8 vCPUs (AMD EPYC)."]}